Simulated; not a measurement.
{"formula": "RaNbF6", "space_group": "C2/m", "property": "magnetic ground state among collinear orders", "method": {"name": "r²SCAN", "program": "dft", "known_error": "On insulators without a U in our tests, it told rightly whether a magnet has a net moment or is an antiferromagnet in 124 of 135, missed measured ordered moments by 0.4 μB on average, and gave an order to 9 of 22 that really have none."}, "notes": ["The moments are spins alone, and a site's is that within a sphere whose radius is about 0.4 of its atom's shortest bond. That holds only a third to three quarters of a 4d or 5d ion's spin.", "The values with spin–orbit coupling rest on a further run, with no atom moved and the spins started along c. All the others leave it out.", "Nearly all the compounds of Ra from which the hull is built are copies of like elements' compounds, so a missing competing phase is likelier than usual."], "caution": "Some of these results are doubtful; see the notes after them.", "structure": {"cell": {"a": 6.818, "b": 7.777, "c": 4.926, "beta": 100.96}, "sites": [["Ra", "2a", 0, 0, 0], ["Nb", "2d", 0, 0.5, 0.5], ["F", "4i", 0.2182, 0, 0.5647], ["F", "8j", 0.1023, 0.3198, 0.7721]], "relaxed_in": "r²SCAN", "starting_structure": "a guess, made by putting other elements into another crystal's structure, with its cell estimated from like compounds, by learned potentials and a fit to DFT's volumes"}, "values": {"magnetic_order": "ferromagnetic", "kind_of_order_is_decided_in_this_method": false, "net_moment_μB_per_formula_unit": 1.0, "magnetisation_T": 0.091, "site_moments_μB": {"Nb": 0.48}, "with_spin_orbit": {"sizes_of_spin_moments_μB": {"Nb": 0.48}, "net_spin_moment_μB_per_formula_unit": 1.0}, "without_it_on_the_same_k_points": {"sizes_of_spin_moments_μB": {"Nb": 0.48}, "net_spin_moment_μB_per_formula_unit": 1.0}, "list_of_orders": [{"order": "spins opposed in all of the Nb–Nb pairs at 4.93 Å and none at 5.17 Å", "energy_meV_per_magnetic_atom": -0.1}, {"order": "spins opposed in all of the Nb–Nb pairs at 4.93 Å and half at 5.17 Å", "energy_meV_per_magnetic_atom": -0.1}, {"order": "spins opposed in all of the Nb–Nb pairs at 4.93 Å and all at 5.17 Å", "energy_meV_per_magnetic_atom": 0.0}, {"order": "parallel spins", "energy_meV_per_magnetic_atom": 0}]}, "ground_state": {"method": "r²SCAN", "program": "dft", "energy_above_hull_meV_per_atom": 0}, "notes_on_the_results": {"notes": ["By their coarse meshes of k-points, the list's energies can be several meV off.", "The lowest orders that were compared lie within 1 meV per magnetic atom of each other, so in this method the crystal would order only below about 10 K, if at all, unless other pairs of spins couple more strongly.", "The magnetic order is undecided, since the lowest states are too close to rank with confidence. One of them has opposed spins and no net moment, and the values are for another.", "No state is clearly lower than this one, of those found from seven collinear starts. The list's distances and energies, per Nb, are from rougher runs with fewer k-points, on the structure relaxed from parallel spins. With the full k-points, and relaxed only where that promised a gain, the best other state lies 0.1 meV per Nb lower. That is so slight that parallel spins are shown by convention. The gap depends on the order: in r²SCAN and on the same k-points, another state, with opposed spins and no net moment, has a gap that is 0.07 eV wider. The list leaves out further states, from 0.0 up.", "Without a U, the gap in r²SCAN of a compound with moments on an open d shell can be several times too narrow."]}}